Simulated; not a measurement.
{"formula": "SrAu2Sb2", "space_group": "P4/nmm", "property": "plasma frequency and Fermi velocity", "method": {"name": "r²SCAN+rVV10", "program": "The DFT code and BoltzTraP2 26.3.1", "known_error": "In our tests on 28 metals, its plasma frequencies missed the measured ones by 13% in the median and were mostly too high, most of all in the magnets Fe and FeSn, at 1.7 and 2.6 times the measured."}, "notes": ["BoltzTraP2 interpolated the bands from 544 irreducible k-points. The sums over the Fermi surface are at 300 K, without spin–orbit coupling. The plasma frequency is Drude's, unscreened. All electrons are taken to have one mean free path λ, which isn't calculated. Correlations that make electrons heavier are left out."], "caution": "The crystal's structure or ground state is in some doubt; see the notes after the results.", "structure": {"origin_choice": 2, "cell": {"a": 4.757, "c": 11.259}, "sites": [["Sr", "2c", 0.25, 0.25, 0.2343], ["Au", "2a", 0.75, 0.25, 0], ["Au", "2c", 0.25, 0.25, 0.6365], ["Sb", "2b", 0.75, 0.25, 0.5], ["Sb", "2c", 0.25, 0.25, 0.8706]], "relaxed_in": "r²SCAN+rVV10", "starting_structure": "a guess, made by putting other elements into another crystal's structure, and relaxing or resizing it with learned potentials"}, "values": {"plasma_frequency_eV": 4.31, "rms_fermi_velocity_1e5_m_per_s": 7.2, "resistivity_times_mean_free_path_1e-16_ohm_m2": 20.8, "lowest_plasma_frequency_eV": 2.75, "highest_plasma_frequency_eV": 4.9, "resistivity_times_mean_free_path_along_best_axis_1e-16_ohm_m2": 16.4, "resistivity_times_mean_free_path_along_worst_axis_1e-16_ohm_m2": 45.2}, "ground_state": {"method": "r²SCAN+rVV10", "program": "dft", "energy_above_hull_meV_per_atom": 59, "magnetic_order": "none"}, "notes_on_the_results": {"notes": ["The plasma frequency is 4.90 eV in the ab plane and 2.75 along c, with a root mean square of 4.31. On their own k-mesh, these sums have 0.35 states per eV and atom at the Fermi level.", "The resistivity times λ is 16.4 × 10⁻¹⁶ Ω m² in the ab plane and 45.2 along c, with a harmonic mean of 20.8.", "The remaining notes are on the crystal's structure and ground state.", "Another structure of this formula, one built by analogy in space group P2_1/m, lies 15 meV per atom below the crystal."]}, "run_times": {"this_property": ["r²SCAN+rVV10 single point with band energies, 7 runs (10 atoms, 192 k-points): from 7 s (bands at 40 k-points) to 32 s (bands at 320 k-points) on 16 vCPUs (AMD EPYC), summing to 2.2 min.", "BoltzTraP2, band interpolation and Boltzmann transport, 4 runs (10 atoms, 6 bands): from 6 s (216 irreducible k-points) to 8 s (544 irreducible k-points) on 4 vCPUs (Intel Xeon), summing to 28 s.", "Together these used 37 vCPU-minutes."]}}